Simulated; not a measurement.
{"material": "rock-salt MgO with 12 Be for Mg in 16 formula units, with its cations in a quasi-random order, stress-free", "wanted": "its permittivity, soft modes and gap, as a capacitor's dielectric", "method": "Plane-wave PAW PBEsol in VASP 6.6.1, at 600 eV, in a periodic cell of Mg₄Be₁₂O₁₆, after a search with the learned potential PET-MAD.", "no_result": "In the search with the learned potential it turned into another structure from every start, so DFT didn't relax it.", "run_times": ["a search with the learned potential PET-MAD, 2 runs (32 atoms): 136 to 297 s each on 16 vCPUs (AMD EPYC, Intel Xeon).", "a search with the learned potential PET-MAD (32 atoms): 259 s on 32 vCPUs (Intel Xeon)."]}